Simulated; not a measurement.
{"property": "how strain changes a point defect's energies", "host": "bixbyite In2O3", "formula": "In2O3", "defect": "a vacancy of O paired with a vacancy of O", "symbol": "v_O–v_O", "method": "Plane-wave PAW DFT, in a supercell of 160 sites with one k-point away from Γ, Gaussian smearing of 0.01 eV and no symmetry, at 0 K and without vibrations, dispersion or spin–orbit coupling. Each charge starts from its own lowest site, structure and spin, which a search of many sites, rebonded shapes and random moves had found in r²SCAN and HSE06, without strain and with an older build. HSE06 relaxed the atoms to 0.005 eV/Å without strain, and to 0.01 at each strain of the series. DD-r²SCAN and r²SCAN each moved the atoms again, without strain. Each method has its own lattice and elastic constants, and its cutoff's middle is 510 eV in HSE06, 570 eV in DD-r²SCAN and 570 eV in r²SCAN. DD-r²SCAN is a dielectric-dependent global hybrid on r²SCAN, whose 23.2% of exact exchange is the inverse of r²SCAN's optical permittivity. Each relaxed cell was searched for lower electronic states. A strained one starts from the unstrained structure and magnetic order, so another form may come lower under strain. Dipoles come from the stress less the perfect supercell's, averaged over the defect's own symmetry. Charged formation energies have Kumagai and Oba's correction, with r²SCAN's static permittivity and its slope in the strain. Their dipoles take the band edge's own slope, in place of the program's estimated offset.", "known_error": "Against measurements, and as a share of their mean size, HSE06 missed the volumes of 12 dopants in Si, Ge, GaAs and diamond by 20% on average, the pressure shifts of 16 levels in Si, Ge, GaAs and InP by 19%, and the traceless dipoles of 6 defects in Si and diamond by 26%, with every clear sign right. Most of those levels' shifts are largely the band's own. No other host was checked, and so no oxide or nitride.", "definitions": "Strain and stress are positive in tension. The conventional cell's a lies along x and its b in the plane of x and y, and tensors are listed as xx, yy, zz, yz, xz and xy. The elastic dipole is minus the formation energy's slope in the strain, with the atoms' chemical potentials fixed. The relaxation volume is that energy's slope in the pressure, where 1 Å³ is 6.24 meV/GPa. It's the crystal's change of volume at a fixed number of sites. An atom's listed neighbours are only its nearest, and may leave out bonds that are over about a tenth longer. So these volumes and the series leave out the new site that a vacancy's atom may take elsewhere, which its formation volume and enthalpy would include. A charged defect's values depend on where its electrons go, and have the Fermi level tied to the valence band's top unless they name the conduction band. Where a strain splits either edge, dipoles and slopes take its mean, while the series takes the highest valence state and the lowest conduction one. Under biaxial strain the crystal is a film on the named plane with a free face, and under uniaxial stress a bar along the named direction with free sides, both by linear elasticity. Slopes are for the printed orientation under each equivalent plane or direction. The series takes at each sign the one that lowers the energy most, as if the defect could turn. Each charge is oriented and turned by itself, so the difference of two charges' printed slopes needn't be a level's. The values hold only for the printed form and its copies under the host's symmetry. Any form on an unlike site or along an unlike bond wasn't strained, though it can lie close in energy and have slopes of the other sign.", "notes": ["At the charge +4: In the search this pair lay above its separated parts at every Fermi level, so it isn't bound, and would last only while they can't move.", "In HSE06 the correction for the charge's images gives +6 Å³ of the relaxation volume of the charge +4, which is less sure for that."], "host_crystal": {"space_group": "Ia-3", "a_b_c_Å": {"HSE06": [10.139, 10.139, 10.139], "DD-r²SCAN": [10.079, 10.079, 10.079], "r²SCAN": [10.157, 10.157, 10.157]}, "volume_per_atom_Å3": {"HSE06": 13.03, "DD-r²SCAN": 12.8, "r²SCAN": 13.1}, "bulk_modulus_GPa": {"HSE06": 171, "DD-r²SCAN": 186, "r²SCAN": 169}, "elastic_constants_in_HSE06_GPa": {"C11": 260, "C12": 127, "C44": 67}, "band_gap_eV": {"HSE06": 2.64, "DD-r²SCAN": 3.67, "r²SCAN": 1.67}, "gap_under_pressure_meV_per_GPa": {"HSE06": 37.1, "DD-r²SCAN": 35.6, "r²SCAN": 33.7}, "dipole_to_add_per_unit_charge_for_the_conduction_band_in_HSE06_eV": [6.3, 6.3, 6.3, 0.0, 0.0, 0.0]}, "states": [{"charge": 4, "net_spin_μB": 0, "structure_in_HSE06": {"point_group_within_0.1_Å": "1", "in_words": "A site of O, which in the perfect crystal has 4 neighbours at a mean 2.18 Å, is empty, with 4 In at 2.22 to 2.50 Å from its middle. A site of O, which in the perfect crystal has 4 neighbours at a mean 2.18 Å, is empty, with 4 In at 2.34 to 2.42 Å from its middle. The host's other largest moves are O by 0.55 Å.", "nearest_atoms_Å": ["In -0.41 -0.34 1.40", "In -2.63 0.03 -1.45", "In 0.05 2.42 -1.88", "In -0.07 -2.84 -1.15", "O -1.15 -1.12 -0.33", "In 2.64 -2.90 1.19", "In -2.73 2.38 1.29", "In 2.69 -0.47 -1.58"]}, "elastic_dipole_eV": {"HSE06": [11.0, 11.2, 11.6, -3.3, -3.0, -0.6], "DD-r²SCAN": [11.1, 11.4, 11.7, -3.3, -2.6, -0.5], "r²SCAN": [11.2, 11.5, 11.7, -2.8, -2.1, -0.5]}, "relaxation_volume_Å3": {"HSE06": 10.6, "DD-r²SCAN": 9.8, "r²SCAN": 10.9}, "relaxation_volume_with_the_Fermi_level_at_the_conduction_band_Å3": {"HSE06": 34.3, "DD-r²SCAN": 32.6, "r²SCAN": 32.5}, "slopes_of_the_formation_energy": {"meV_per_%_of_biaxial_strain": {"(0 0 1)": {"HSE06": -108, "DD-r²SCAN": -107, "r²SCAN": -110}, "(0 1 0)": {"HSE06": -116, "DD-r²SCAN": -113, "r²SCAN": -113}, "(1 0 0)": {"HSE06": -122, "DD-r²SCAN": -119, "r²SCAN": -121}}, "meV_per_%_of_strain_under_uniaxial_stress": {"[1 1 0]": {"HSE06": -28, "DD-r²SCAN": -30, "r²SCAN": -31}, "[1 -1 0]": {"HSE06": -45, "DD-r²SCAN": -44, "r²SCAN": -44}, "[1 0 -1]": {"HSE06": -78, "DD-r²SCAN": -73, "r²SCAN": -66}, "[1 0 1]": {"HSE06": 0, "DD-r²SCAN": -5, "r²SCAN": -11}, "[0 1 -1]": {"HSE06": -85, "DD-r²SCAN": -84, "r²SCAN": -78}, "[0 1 1]": {"HSE06": 3, "DD-r²SCAN": 2, "r²SCAN": -5}}}}, {"charge": 2, "net_spin_μB": 0, "structure_in_HSE06": {"point_group_within_0.1_Å": "2", "in_words": "A site of O, which in the perfect crystal has 4 neighbours at a mean 2.18 Å, is empty, with 1 In at 2.00 Å and 3 In at 2.31 to 2.39 Å from its middle. A site of O, which in the perfect crystal has 4 neighbours at a mean 2.18 Å, is empty, with 1 In at 2.01 Å and 3 In at 2.31 to 2.39 Å from its middle.", "nearest_atoms_Å": ["In 0.00 0.00 -1.36", "In -2.62 0.07 1.41", "In 2.62 -0.07 1.41", "In -2.62 -2.26 -1.25", "In 2.62 2.26 -1.25", "In -0.25 -2.66 1.45", "In 0.25 2.66 1.45"]}, "elastic_dipole_eV": {"HSE06": [3.1, 3.4, 2.1, 0.0, 0.0, -2.8], "DD-r²SCAN": [2.6, 3.0, 1.9, 0.0, 0.0, -3.0], "r²SCAN": [3.4, 3.5, 2.2, 0.0, 0.0, -2.6]}, "relaxation_volume_Å3": {"HSE06": 2.7, "DD-r²SCAN": 2.1, "r²SCAN": 2.9}, "relaxation_volume_with_the_Fermi_level_at_the_conduction_band_Å3": {"HSE06": 14.5, "DD-r²SCAN": 13.5, "r²SCAN": 13.7}, "slopes_of_the_formation_energy": {"meV_per_%_of_biaxial_strain": {"(0 0 1)": {"HSE06": -44, "DD-r²SCAN": -37, "r²SCAN": -46}, "(0 1 0)": {"HSE06": -19, "DD-r²SCAN": -15, "r²SCAN": -22}, "(1 0 0)": {"HSE06": -25, "DD-r²SCAN": -22, "r²SCAN": -23}}, "meV_per_%_of_strain_under_uniaxial_stress": {"[1 1 0]": {"HSE06": 22, "DD-r²SCAN": 27, "r²SCAN": 18}, "[1 -1 0]": {"HSE06": -52, "DD-r²SCAN": -53, "r²SCAN": -50}, "[1 0 -1], [1 0 1]": {"HSE06": -6, "DD-r²SCAN": -5, "r²SCAN": -7}, "[0 1 -1], [0 1 1]": {"HSE06": -8, "DD-r²SCAN": -7, "r²SCAN": -8}}}}], "levels": [{"transition": "(+4/+2)", "notes": ["These charges' lowest forms are different centres, on unlike sites, along unlike axes or with their parts exchanged. So this level and its shifts hold only if the defect can move from one to the other."], "above_the_valence_band_eV": {"HSE06": 1.51, "DD-r²SCAN": 1.92, "r²SCAN": 0.73}, "growth_of_its_distance_from_the_valence_band_meV_per_GPa": {"HSE06": -25, "DD-r²SCAN": -24, "r²SCAN": -25}, "growth_of_its_distance_from_the_conduction_band_meV_per_GPa": {"HSE06": 62, "DD-r²SCAN": 60, "r²SCAN": 59}}], "agreement_of_the_methods": "Each of the defect's volumes and slopes has 3 methods. Of the 20 that aren't close to zero, they agree on every sign, and their range is a median 9% of the largest size. They agree on the order of the charges' volumes.", "series_in_HSE06": {"hydrostatic_pressure": {"volume_change_%": [-1.5, 0.0, 1.5], "pressure_GPa": [2.66, 0.0, -2.47], "band_gap_eV": [2.734, 2.637, 2.543], "charge_+4": {"change_in_formation_energy_meV": [163, 0, -171], "the_same_at_the_conduction_band_meV": [549, 0, -549], "mean_distance_from_an_empty_site_of_O_to_its_neighbours_Å": [2.352, 2.369, 2.386]}, "charge_+2": {"change_in_formation_energy_meV": [32, 0, -48], "the_same_at_the_conduction_band_meV": [225, 0, -237], "mean_distance_from_an_empty_site_of_O_to_its_neighbours_Å": [2.243, 2.263, 2.284]}, "(+4/+2)_between_different_centres_above_the_valence_band_eV": [1.448, 1.514, 1.575]}, "biaxial_strain_on_(0 0 1)_unless_another_is_named": {"strain_%": [-2.0, -1.0, 0.0, 1.0, 2.0], "stress_GPa": [-5.54, -2.7, 0.0, 2.56, 4.99], "volume_change_per_unit_strain": 1.02, "band_gap_eV": [2.72, 2.685, 2.637, 2.558, 2.467], "rise_of_the_valence_top_beyond_its_mean_slope_meV": [38, 15, 0, 13, 33], "charge_+4": {"plane": ["(0 0 1)", "(0 0 1)", null, "(1 0 0)", "(1 0 0)"], "change_in_formation_energy_meV": [280, 148, 0, -88, -185], "the_same_at_the_conduction_band_meV": [610, 338, 0, -406, -867], "mean_distance_from_an_empty_site_of_O_to_its_neighbours_Å": [2.351, 2.361, 2.369, 2.381, 2.393]}, "charge_+2": {"plane": ["(0 1 0)", "(0 1 0)", null, "(0 0 1)", "(0 0 1)"], "change_in_formation_energy_meV": [48, 33, 0, -29, -65], "the_same_at_the_conduction_band_meV": [213, 128, 0, -188, -406], "mean_distance_from_an_empty_site_of_O_to_its_neighbours_Å": [2.232, 2.247, 2.263, 2.271, 2.279]}, "(+4/+2)_between_different_centres_above_the_valence_band_eV": [1.398, 1.456, 1.514, 1.544, 1.574]}, "uniaxial_stress_along_[1 1 0]_unless_another_is_named": {"strain_%": [-1.0, 0.0, 1.0], "stress_GPa": [-1.81, 0.0, 1.74], "volume_change_per_unit_strain": 0.35, "band_gap_eV": [2.654, 2.637, 2.612], "rise_of_the_valence_top_beyond_its_mean_slope_meV": [5, 0, 3], "charge_+4": {"direction": ["[0 1 1]", null, "[0 1 -1]"], "change_in_formation_energy_meV": [10, 0, -79], "the_same_at_the_conduction_band_meV": [76, 0, -181], "mean_distance_from_an_empty_site_of_O_to_its_neighbours_Å": [2.367, 2.369, 2.374]}, "charge_+2": {"direction": ["[1 1 0]", null, "[1 -1 0]"], "change_in_formation_energy_meV": [-16, 0, -48], "the_same_at_the_conduction_band_meV": [17, 0, -99], "mean_distance_from_an_empty_site_of_O_to_its_neighbours_Å": [2.259, 2.263, 2.264]}, "(+4/+2)_between_different_centres_above_the_valence_band_eV": [1.501, 1.514, 1.529]}}, "run_times": ["HSE06 relaxation and search for lower states of the perfect supercell, in the DFT code (160 atoms): 33 s on one H200.", "HSE06 relaxation and search for lower states, in the DFT code, 2 runs (158 atoms): 34 to 43 s each on one H200.", "HSE06 relaxations and searches for lower states under strain of the perfect supercell, in the DFT code (160 atoms): 53 s on one H100.", "HSE06 relaxations and searches for lower states under strain of the perfect supercell, in the DFT code, 7 runs (160 atoms): 51 to 116 s each on one H200.", "HSE06 relaxations and searches for lower states under strain, in the DFT code, 2 runs (158 atoms): 198 to 208 s each on one H200.", "DD-r²SCAN relaxation and search for lower states of the perfect supercell, in the DFT code (160 atoms): 50 s on one H100.", "DD-r²SCAN relaxation and search for lower states, in the DFT code, 2 runs (158 atoms): 40 to 59 s each on one H200.", "r²SCAN relaxation and search for lower states of the perfect supercell, in the DFT code (160 atoms): 91 s on 16 vCPUs (AMD EPYC).", "r²SCAN relaxation and search for lower states, in the DFT code, 2 runs (158 atoms): 88 to 121 s each on 16 vCPUs (AMD EPYC)."]}